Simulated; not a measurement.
{"material": "Pn-3m SiC₂N₄(110) on F-43m GaN(110)", "family": "junctions of semiconductors and insulators", "design": {"substrate": "GaN F-43m", "film": "SiC2N4", "fit": 1}, "method": "One abrupt interface between two stoichiometric slabs in vacuum, at 0 K, with the film strained to the substrate. Indices are on the axes of each space group's standard setting. Each crystal was relaxed beforehand in r²SCAN+rVV10 in VASP. The learned potential PET-MAD ranked its faces and endings, and with D3 chose the arrangement, and but for magnetic metals and some other magnets set the film's thinning and inner displacements and each slab's far face, which DFT holds as they are. r²SCAN+rVV10 in our DFT code (PAW, 480 eV, dipole correction) relaxed up to 6 Å on each side of the interface, and the same atoms of each slab alone, for up to three pairs of endings. The values are those of the pair with the highest work of separation less the cost of its two cuts, which is the potential's less what the bare slabs gain in DFT. Band edges are those of the unstrained bulk crystals in HSE06, plus any spin–orbit shift from r²SCAN in VASP, lined up by the atoms' potentials in each slab's middle, and followed to the interface along any field there.", "check_against_measurements": {"summary": "The valence offsets were compared with published measurements on 103 pairs, whatever face was measured, and the conduction offsets on 40, many of them derived from measured gaps. They were 0.91 and 0.93 eV off (root mean square). Half of the valence offsets were within 0.38 eV, but 19 missed by over 1 eV, and the worst by 3.9 eV. Sorted afterwards, those with a face that is said to be made neutral by a partly filled plane, or with a warning of a field, did no better than predicting no change, and those with a gap of over 6 eV were about 1.2 eV off. The work and the dipole are unchecked. About a fifth of the library was added after this comparison: most of its magnets, ordered alloys and semimetals, every crystal of over 24 atoms, and those with Pr, Nd or a noble gas.", "properties": {"valence offset": {"bar": "missed, with a mean error in a change of 0.92 eV, against a bar of 0.35 and 1.76 for predicting no change", "least_change_taken_as_resolved": "0.95 eV"}, "conduction offset": {"bar": "missed, with a mean error in a change of 0.70 eV, against a bar of 0.35 and 1.42 for predicting no change", "least_change_taken_as_resolved": "0.95 eV"}}}, "known_limit": "Our DFT code often warns that a k-mesh, which is shifted off Γ, lacks the crystal's symmetry. For 107 bulk crystals with that warning, the HSE06 gaps were within 0.1 eV of VASP's. Its effect on the slabs is untested.", "warnings": ["Nothing tests how far the two crystals would react in time, or whether this interface could be grown. Other faces, endings or oxygen contents can give very different values."], "caution": "Some of these results are doubtful; see the notes after them.", "substrate": {"formula": "GaN", "space_group": "F-43m", "lattice_lengths_A": [4.497, 4.497, 4.497], "face": "(110)", "cells_in_the_ending": 1, "outer_planes_before_relaxing": "GaN, GaN at 1.6 Å", "on_the_relaxed_bare_face": "each element's outermost atom lies at a depth of 0.0 Å for N and 0.2 Å for Ga", "hse06_gap_eV": 3.0, "r2scan_rvv10_gap_without_spin_orbit_coupling_eV": 2.14, "spin_orbit_coupling_included": true, "bare_ionisation_energy_eV": 6.66, "bare_electron_affinity_eV": 3.66}, "film": {"formula": "SiC2N4", "space_group": "Pn-3m", "lattice_lengths_A": [6.639, 6.639, 6.639], "face": "(110)", "cells_in_the_ending": 1, "outer_planes_before_relaxing": "N, C at 1.0 Å, N at 2.0 Å (the cut goes through a plane of N₂, and leaves it partly filled, with N)", "on_the_relaxed_bare_face": "each element's outermost atom lies at a depth of 0.0 Å for N, 0.0 Å for C and 0.8 Å for Si", "note": "The lattice lengths are the unstrained crystal's, and the bare levels the strained film's.", "hse06_gap_eV": 5.56, "r2scan_rvv10_gap_without_spin_orbit_coupling_eV": 4.79, "spin_orbit_coupling_included": false, "bare_ionisation_energy_eV": 7.33, "bare_electron_affinity_eV": 1.77}, "fit": "1 cell of SiC₂N₄(110) on 4 of GaN(110), with [001] along [1-10], in 57.2 Å² and 152 atoms; the film is strained by −4.2% and −4.2% in the plane and +6.4% along its normal", "values": {"valence_offset_eV": -1.57, "conduction_offset_eV": 0.99, "work_of_separation_J_per_m2": 0.58, "shortest_distance_across_A": 1.37, "interface_dipole_eV": -0.9, "alignment": "straddling (type I), with the lower conduction edge in GaN and the higher valence edge in GaN"}, "standard_errors": {}, "definitions": {"valence_offset_eV": "The film's valence edge less the substrate's.", "conduction_offset_eV": "The film's conduction edge less the substrate's.", "work_of_separation_J_per_m2": "The energy to part the interface into two relaxed slabs, with the film still strained.", "shortest_distance_across_A": "The shortest distance between an atom of the substrate and one of the film.", "interface_dipole_eV": "How far joining raises the film's levels against the substrate's, from where a common vacuum level puts them."}, "search": ["the learned potential PET-MAD, with D3's dispersion, relaxed 32 placings, and has a work of separation of −0.11 J/m² for this one", "GaN ends, before relaxing and in one cell of its face, in GaN, GaN at 1.6 Å", "SiC₂N₄ ends, before relaxing and in one cell of its face, in N, C at 1.0 Å, N at 2.0 Å (the cut goes through a plane of N₂, and leaves it partly filled, with N)"], "other_endings": [], "bonding": "shortest distance across 1.37 Å (C–N, the film's atom first); contacts within 1.17 times their covalent radii and 0.7 Å of both atoms' shortest: C–N 1.7 per nm² at 1.37 Å, N–Ga 5.2 per nm² at 2.02–2.07 Å", "structure": {"cell_A": [[6.359, 0.0, 0.0], [0.0, 8.993, 0.0], [0.0, 0.0, 53.76]], "symbols": "Ga N Ga N Ga N Ga N Ga N Ga N Ga N Ga N Ga N Ga N Ga N Ga N Ga N Ga N Ga N Ga N Ga N Ga N Ga N Ga N Ga N Ga N Ga N Ga N Ga N Ga N Ga N Ga N Ga N Ga N Ga N Ga N Ga N Ga N Ga N Ga N Ga N Ga N Ga N Ga N Ga N Ga N Ga N Ga N Ga N Ga N Ga N Ga N N C N Si Si C C N N N N N N C C N N Si Si C C N N N N N N C C N N Si Si C C N N N N N N C C N N Si Si C C N N N N N C N", "substrate_atoms": 96, "positions_from_the_learned_potential_A": [[1.59, 2.47, 7.53], [3.18, 3.36, 7.3], [0.0, 0.02, 8.86], [1.59, 1.12, 8.9], [1.59, 2.26, 10.51], [0.0, 3.38, 10.48], [0.0, 0.0, 12.07], [1.59, 1.12, 12.07], [1.59, 2.25, 13.66], [0.0, 3.37, 13.66], [3.18, 0.0, 15.25], [1.59, 1.12, 15.25], [1.59, 2.25, 16.84], [3.18, 3.37, 16.84], [0.0, 0.0, 18.43], [1.59, 1.12, 18.43], [1.59, 2.24, 20.03], [0.0, 3.37, 20.0], [6.35, 8.98, 21.63], [1.59, 1.1, 21.59], [1.58, 2.21, 23.24], [0.01, 3.34, 23.14], [6.34, 0.16, 24.74], [1.58, 1.12, 24.78], [1.59, 6.96, 7.53], [3.18, 7.86, 7.3], [0.0, 4.51, 8.86], [1.59, 5.61, 8.9], [1.59, 6.75, 10.51], [0.0, 7.88, 10.48], [0.0, 4.5, 12.07], [1.59, 5.62, 12.07], [1.59, 6.74, 13.66], [0.0, 7.87, 13.66], [3.18, 4.5, 15.25], [1.59, 5.62, 15.25], [1.59, 6.74, 16.84], [3.18, 7.87, 16.84], [0.0, 4.5, 18.43], [1.59, 5.62, 18.43], [1.59, 6.75, 20.03], [6.36, 7.87, 20.01], [0.0, 4.51, 21.58], [1.59, 5.64, 21.61], [1.58, 6.77, 23.27], [6.35, 7.86, 23.23], [0.0, 4.64, 24.53], [1.59, 5.55, 24.79], [4.77, 2.47, 7.53], [0.0, 3.36, 7.3], [3.18, 0.02, 8.86], [4.77, 1.12, 8.9], [4.77, 2.26, 10.51], [3.18, 3.38, 10.48], [3.18, 0.0, 12.07], [4.77, 1.12, 12.07], [4.77, 2.25, 13.66], [3.18, 3.37, 13.66], [6.36, 0.0, 15.25], [4.77, 1.12, 15.25], [4.77, 2.25, 16.84], [6.36, 3.37, 16.84], [3.18, 0.0, 18.43], [4.77, 1.12, 18.43], [4.77, 2.24, 20.03], [3.18, 3.37, 20.0], [3.18, 8.98, 21.63], [4.77, 1.11, 21.58], [4.77, 2.24, 23.2], [3.16, 3.34, 23.13], [3.18, 0.18, 24.71], [4.76, 1.17, 24.71], [4.77, 6.96, 7.53], [0.0, 7.86, 7.3], [3.18, 4.51, 8.86], [4.77, 5.61, 8.9], [4.77, 6.75, 10.51], [3.18, 7.88, 10.48], [3.18, 4.5, 12.07], [4.77, 5.62, 12.07], [4.77, 6.74, 13.66], [3.18, 7.87, 13.66], [6.36, 4.5, 15.25], [4.77, 5.62, 15.25], [4.77, 6.74, 16.84], [6.36, 7.87, 16.84], [3.18, 4.5, 18.43], [4.77, 5.62, 18.43], [4.77, 6.75, 20.03], [3.18, 7.87, 20.01], [3.17, 4.51, 21.57], [4.77, 5.63, 21.61], [4.77, 6.76, 23.26], [3.18, 7.86, 23.23], [3.17, 4.64, 24.52], [4.76, 5.51, 24.78], [5.18, 4.53, 46.46], [4.76, 4.15, 45.42], [4.33, 3.7, 44.33], [3.69, 3.79, 42.86], [0.53, 8.35, 41.56], [2.01, 6.14, 42.42], [1.78, 1.71, 42.16], [1.26, 7.11, 42.28], [2.72, 5.21, 42.53], [0.92, 0.93, 41.71], [2.54, 2.52, 42.55], [5.48, 7.99, 40.8], [4.81, 3.7, 41.58], [4.66, 8.33, 39.95], [4.77, 3.89, 40.39], [3.81, 8.61, 39.17], [4.75, 4.13, 39.21], [2.84, 8.6, 37.8], [5.67, 4.1, 37.8], [1.08, 1.86, 37.78], [1.09, 6.33, 37.8], [0.19, 2.67, 37.79], [1.96, 1.05, 37.79], [0.19, 5.54, 37.78], [1.97, 7.16, 37.82], [4.74, 4.09, 36.4], [3.78, 8.61, 36.41], [4.27, 4.1, 35.29], [4.27, 8.62, 35.31], [3.81, 4.11, 34.17], [4.75, 8.62, 34.21], [2.84, 4.1, 32.8], [5.67, 8.6, 32.8], [1.08, 6.36, 32.78], [1.09, 1.84, 32.81], [0.19, 7.16, 32.79], [1.96, 5.54, 32.79], [0.19, 1.04, 32.78], [1.97, 2.66, 32.82], [4.59, 8.61, 31.49], [3.83, 4.05, 31.38], [4.24, 8.52, 30.36], [4.41, 3.6, 30.45], [3.89, 8.43, 29.2], [5.02, 3.07, 29.5], [2.75, 8.3, 28.0], [6.12, 3.8, 28.49], [1.26, 1.75, 27.76], [0.83, 6.22, 28.38], [0.8, 2.9, 27.6], [1.77, 0.71, 27.95], [6.23, 5.44, 28.53], [1.72, 6.99, 28.38], [3.55, 8.08, 26.52], [4.82, 8.01, 26.5], [5.99, 8.01, 26.38]], "relaxed_positions_A": [[1.59, 2.47, 7.53], [3.18, 3.36, 7.3], [0.0, 0.02, 8.86], [1.59, 1.12, 8.9], [1.59, 2.26, 10.51], [0.0, 3.38, 10.48], [0.0, 0.0, 12.07], [1.59, 1.12, 12.07], [1.59, 2.25, 13.66], [0.0, 3.37, 13.66], [3.18, 0.0, 15.25], [1.59, 1.12, 15.25], [1.59, 2.25, 16.84], [3.18, 3.37, 16.84], [0.0, 0.0, 18.43], [1.59, 1.12, 18.43], [1.58, 2.24, 20.03], [-0.01, 3.37, 20.02], [6.32, 8.98, 21.61], [1.57, 1.09, 21.63], [1.53, 2.3, 23.14], [-0.04, 3.36, 23.14], [6.12, 0.06, 24.69], [1.45, 1.12, 24.9], [1.59, 6.96, 7.53], [3.18, 7.86, 7.3], [0.0, 4.51, 8.86], [1.59, 5.61, 8.9], [1.59, 6.75, 10.51], [0.0, 7.88, 10.48], [0.0, 4.5, 12.07], [1.59, 5.62, 12.07], [1.59, 6.74, 13.66], [0.0, 7.87, 13.66], [3.18, 4.5, 15.25], [1.59, 5.62, 15.25], [1.59, 6.74, 16.84], [3.18, 7.87, 16.84], [0.0, 4.5, 18.43], [1.59, 5.62, 18.43], [1.58, 6.75, 20.02], [6.35, 7.87, 20.02], [-0.03, 4.52, 21.59], [1.56, 5.65, 21.61], [1.55, 6.73, 23.27], [6.33, 7.86, 23.23], [0.06, 4.5, 24.73], [1.58, 5.6, 24.79], [4.77, 2.47, 7.53], [0.0, 3.36, 7.3], [3.18, 0.02, 8.86], [4.77, 1.12, 8.9], [4.77, 2.26, 10.51], [3.18, 3.38, 10.48], [3.18, 0.0, 12.07], [4.77, 1.12, 12.07], [4.77, 2.25, 13.66], [3.18, 3.37, 13.66], [6.36, 0.0, 15.25], [4.77, 1.12, 15.25], [4.77, 2.25, 16.84], [6.36, 3.37, 16.84], [3.18, 0.0, 18.43], [4.77, 1.12, 18.43], [4.76, 2.25, 20.01], [3.16, 3.37, 20.02], [3.18, 8.97, 21.62], [4.75, 1.11, 21.58], [4.73, 2.28, 23.17], [3.12, 3.36, 23.18], [3.16, 0.13, 24.69], [4.66, 1.21, 24.69], [4.77, 6.96, 7.53], [0.0, 7.86, 7.3], [3.18, 4.51, 8.86], [4.77, 5.61, 8.9], [4.77, 6.75, 10.51], [3.18, 7.88, 10.48], [3.18, 4.5, 12.07], [4.77, 5.62, 12.07], [4.77, 6.74, 13.66], [3.18, 7.87, 13.66], [6.36, 4.5, 15.25], [4.77, 5.62, 15.25], [4.77, 6.74, 16.84], [6.36, 7.87, 16.84], [3.18, 4.5, 18.43], [4.77, 5.62, 18.43], [4.75, 6.75, 20.03], [3.17, 7.87, 20.02], [3.14, 4.52, 21.59], [4.74, 5.64, 21.62], [4.76, 6.69, 23.3], [3.14, 7.86, 23.25], [3.17, 4.71, 24.59], [4.82, 5.49, 24.81], [5.61, 4.23, 45.33], [5.18, 3.85, 44.29], [4.76, 3.39, 43.2], [4.11, 3.49, 41.73], [0.96, 8.05, 40.43], [2.44, 5.83, 41.29], [2.21, 1.41, 41.02], [1.69, 6.81, 41.15], [3.15, 4.9, 41.4], [1.35, 0.62, 40.58], [2.97, 2.21, 41.42], [5.91, 7.69, 39.66], [5.24, 3.39, 40.45], [5.08, 8.03, 38.82], [5.2, 3.59, 39.26], [4.24, 8.3, 38.03], [5.18, 3.82, 38.08], [3.27, 8.3, 36.66], [6.09, 3.8, 36.66], [1.5, 1.56, 36.65], [1.52, 6.03, 36.67], [0.62, 2.36, 36.66], [2.39, 0.74, 36.65], [0.62, 5.24, 36.65], [2.39, 6.85, 36.69], [5.16, 3.79, 35.27], [4.21, 8.3, 35.28], [4.7, 3.79, 34.16], [4.69, 8.32, 34.18], [4.24, 3.81, 33.04], [5.18, 8.32, 33.08], [3.27, 3.8, 31.67], [6.09, 8.3, 31.67], [1.5, 6.05, 31.65], [1.52, 1.53, 31.68], [0.62, 6.86, 31.66], [2.39, 5.24, 31.66], [0.62, 0.74, 31.65], [2.39, 2.36, 31.69], [5.03, 8.29, 30.36], [4.25, 3.77, 30.29], [4.06, 8.74, 29.82], [5.13, 3.33, 29.59], [3.08, 9.2, 29.26], [5.98, 2.86, 28.87], [2.27, 8.81, 27.82], [7.21, 3.22, 27.78], [1.24, 1.84, 26.05], [1.49, 6.03, 28.1], [0.66, 3.05, 26.09], [1.59, 1.43, 27.34], [7.78, 4.8, 28.13], [1.53, 7.24, 28.18], [3.37, 8.35, 26.58], [4.63, 8.2, 26.64], [5.8, 8.13, 26.46]], "largest_force_eV_per_A": 0.076}, "notes_on_the_results": {"warnings": ["Alone, the slab of SiC₂N₄ has states deep in its gap, as a face that isn't fully reconstructed does. Its bare levels, the dipole and the work may therefore be far from a real surface's, and so may the line-up where the crystals hardly bond.", "The joined cell has rearranged, moving an atom of N in SiC₂N₄ by 3.4 Å, and another search could end elsewhere.", "Alone, the slab of SiC₂N₄ has rearranged, moving an atom of N by 3.5 Å. Its bare levels are that slab's, and the work is measured against it.", "In the joined cell, through much of the slab of SiC₂N₄, some distances between neighbours have changed by about 0.5 Å beyond any strain, so it may no longer have the structure that is named."]}, "run_times": ["structure search with the learned potential PET-MAD and D3 (152 atoms): 700 s on 16 vCPUs (AMD EPYC).", "r²SCAN+rVV10 potentials and edges of a bulk crystal in our DFT code, 2 runs (2 to 14 atoms): 5 to 6 s each on 16 vCPUs (AMD EPYC).", "HSE06 band edges of a bulk crystal in our DFT code, 2 runs (2 to 14 atoms): 4 to 7 s each on 16 vCPUs (AMD EPYC).", "r²SCAN+rVV10 relaxation of a slab in our DFT code, 3 runs (56 to 152 atoms): 49 to 942 s each on 16 vCPUs (AMD EPYC).", "r²SCAN+rVV10 single point of a slab in our DFT code, 3 runs (56 to 152 atoms): 42 to 249 s each on 16 vCPUs (AMD EPYC)."]}